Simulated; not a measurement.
{"formula": "RbTiPo2", "space_group": "C2/c", "property": "altermagnetism and spin splitting", "method": {"name": "r²SCAN+rVV10", "program": "dft", "known_error": "Its classing of a given order agreed with a second analysis for all 137 antiferromagnets in our tests, so it is as sure as the calculated order and structure."}, "notes": ["In the calculated order, spins are parallel out to 6.51 Å, and opposed in all of the Ti–Ti pairs at 7.39 Å and in half at 7.74 Å. The real crystal's pattern can be another.", "The values leave out spin–orbit coupling.", "The remaining notes are on the crystal's structure and ground state.", "Nearly all the compounds of Po from which the hull is built are copies of like elements' compounds, so a missing competing phase is likelier than usual.", "Without a U, the gap in r²SCAN+rVV10 of a compound with moments on an open d shell can be several times too narrow.", "r²SCAN+rVV10 can choose the wrong magnetic order, or give one to a crystal that really has none."], "caution": "The crystal's structure or ground state is in some doubt; see the notes after the results.", "values": {"is_altermagnet": false, "largest_spin_moment_within_a_sphere_μB": 0.97}, "structure": {"cell": {"a": 8.123, "b": 13.35, "c": 6.506, "beta": 114.63}, "sites": [["Rb", "4e", 0, 0.1394, 0.25], ["Ti", "4e", 0, 0.5022, 0.25], ["Po", "8f", 0.2132, 0.3825, 0.1149]], "relaxed_in": "r²SCAN+rVV10", "starting_structure": "a guess, made by putting other elements into another crystal's structure, with its cell estimated from like compounds, by learned potentials and a fit to DFT's volumes"}, "ground_state": {"method": "r²SCAN+rVV10", "program": "dft", "energy_above_hull_meV_per_atom": 0, "magnetic_order": "antiferromagnetic"}, "notes_on_the_results": {"notes": ["It isn't an altermagnet, since a translation takes one spin's atoms to the other's, which makes the two spins' bands the same at every k-point. None of the orders that were searched is one.", "The remaining notes are on the crystal's structure and ground state.", "The ground state's band edges weren't searched for again with spin–orbit coupling, so its gap with that may be too wide."]}}